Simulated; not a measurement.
{"series": "Adsorption of the radicals CH3, NH2, OH and F on fluorinated α-Al₂O₃(1-102), with 8.2 terminal F and 8.2 bridging F per nm²", "what_changes": "the element", "about": "These values are gathered from the members' own records, and the series may have further members that aren't given here. A pair of members is compared in the methods that have both. The methods disagree on it if two put it in opposite orders, each by more than any stated margin, and it's otherwise too close to tell if one is within that margin. Signs are counted likewise. A percentage is null where the mean size is within the margin. Agreement between methods doesn't show that they're right.", "quantities": [{"quantity": "adsorption energy, in eV", "methods_and_checks": ["Plane-wave PAW DFT, with one adsorbate in a periodic slab's cell. A learned potential proposed the poses, r²SCAN+rVV10 relaxed the best, and the other functionals took its lowest structure, which they relaxed again on metals and left as it was elsewhere, so another form may be lower in them. Each value is for the lowest structure found in which the adsorbate stays whole, counted from the clean slab and the free adsorbate, and is negative for binding. A member that reacted in every start, or in effect in its lowest structure, is missing. Reactions weren't searched for and no barrier was calculated, so a member with no remark on a lower product may be only metastable too. Members can also differ in their cell, as each one's coverage shows, and unlike surfaces in their slab's thickness and in how fully they're ended."], "members": [{"member": "NH2", "note": "0.8 per nm²; N bonded to the surface's Al at 1.94 Å, with 2 Al–O and 1 Al–F bonds of the slab opened; counted from a metastable form of the clean slab; its class is unchecked against measurements", "r²SCAN+rVV10": -2.08, "rev-vdW-DF2": -1.94, "RPBE-D3": -1.81, "HSE06-D3": -1.94, "ωB97M-V": -1.99}, {"member": "OH", "note": "0.8 per nm²; O bonded to the surface's Al at 1.83 Å, with 4 Al–O and 2 Al–F bonds of the slab opened; counted from a metastable form of the clean slab; its class is unchecked against measurements; its own record has a doubt", "r²SCAN+rVV10": -1.68, "rev-vdW-DF2": -1.84, "RPBE-D3": -1.56, "HSE06-D3": -1.18}, {"member": "F", "note": "0.8 per nm²; F bonded to the surface's Al at 1.63 Å, with 3 Al–F bonds of the slab opened, reaching below the outermost atoms; counted from another form of the clean slab, 0.41 eV below its first in r²SCAN+rVV10; counted from a metastable form of the clean slab; its class is unchecked against measurements; its own record has a doubt", "r²SCAN+rVV10": -2.39, "rev-vdW-DF2": -2.71, "RPBE-D3": -2.6, "HSE06-D3": -2.0}], "agreement": {"margin": 0.05, "all methods": {"on_each_member's_sign": {"agree": 3, "disagree": 0}, "on_each_pair's_order": {"agree": 3, "disagree": 0}}, "rev-vdW-DF2 against r²SCAN+rVV10": {"on_each_member's_sign": {"agree": 3, "disagree": 0}, "on_each_pair's_order": {"agree": 3, "disagree": 0}, "mean_difference": -0.113, "mean_absolute_difference_as_percent_of_the_mean_size": 10.1, "mean_absolute_difference_in_changes_between_members_as_percent_of_their_mean_size": 64.8}, "RPBE-D3 against r²SCAN+rVV10": {"on_each_member's_sign": {"agree": 3, "disagree": 0}, "on_each_pair's_order": {"agree": 3, "disagree": 0}, "mean_difference": 0.06, "mean_absolute_difference_as_percent_of_the_mean_size": 9.8, "mean_absolute_difference_in_changes_between_members_as_percent_of_their_mean_size": 67.6}, "HSE06-D3 against r²SCAN+rVV10": {"on_each_member's_sign": {"agree": 3, "disagree": 0}, "on_each_pair's_order": {"agree": 3, "disagree": 0}, "mean_difference": 0.343, "mean_absolute_difference_as_percent_of_the_mean_size": 16.7, "mean_absolute_difference_in_changes_between_members_as_percent_of_their_mean_size": 50.7}}}]}